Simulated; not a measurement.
{"formula": "Hf4AlGe7", "space_group": "I-4m2", "property": "plasma frequency and Fermi velocity", "method": {"name": "r²SCAN", "program": "The DFT code and BoltzTraP2 26.3.1", "known_error": "In our tests on 28 metals, its plasma frequencies missed the measured ones by 13% in the median and were mostly too high, most of all in the magnets Fe and FeSn, at 1.7 and 2.6 times the measured."}, "notes": ["BoltzTraP2 interpolated the bands from 1596 irreducible k-points. The sums over the Fermi surface are at 300 K, without spin–orbit coupling. The plasma frequency is Drude's, unscreened. All electrons are taken to have one mean free path λ, which isn't calculated. Correlations that make electrons heavier are left out."], "structure": {"cell": {"a": 3.774, "c": 29.748}, "sites": [["Hf", "4e", 0, 0, 0.1777], ["Hf", "4f", 0, 0.5, 0.0742], ["Al", "2a", 0, 0, 0], ["Ge", "2b", 0, 0, 0.5], ["Ge", "2c", 0, 0.5, 0.25], ["Ge", "2d", 0, 0.5, 0.75], ["Ge", "4e", 0, 0, 0.3464], ["Ge", "4f", 0, 0.5, 0.5917]], "relaxed_in": "r²SCAN", "starting_structure": "a guess, made by putting other elements into another crystal's structure, and relaxing or resizing it with learned potentials"}, "values": {"plasma_frequency_eV": 2.77, "rms_fermi_velocity_1e5_m_per_s": 5.53, "resistivity_times_mean_free_path_1e-16_ohm_m2": 38.0, "lowest_plasma_frequency_eV": 1.85, "highest_plasma_frequency_eV": 3.13, "resistivity_times_mean_free_path_along_best_axis_1e-16_ohm_m2": 30.1, "resistivity_times_mean_free_path_along_worst_axis_1e-16_ohm_m2": 79.6}, "ground_state": {"method": "r²SCAN", "program": "dft", "energy_above_hull_meV_per_atom": 0, "magnetic_order": "none"}, "notes_on_the_results": {"notes": ["The plasma frequency is 3.13 eV in the ab plane and 1.85 along c, with a root mean square of 2.77. On their own k-mesh, these sums have 0.17 states per eV and atom at the Fermi level.", "The resistivity times λ is 30.1 × 10⁻¹⁶ Ω m² in the ab plane and 79.6 along c, with a harmonic mean of 38.0."]}, "run_times": {"this_property": ["r²SCAN single point with band energies (12 atoms, 256 k-points, bands at 45 k-points): 32 s on 4 vCPUs (AMD EPYC).", "r²SCAN single point with band energies, 8 runs (12 atoms, 256 k-points): from 18 s (bands at 119 k-points) to 2.2 min (bands at 1,596 k-points) on 16 vCPUs (AMD EPYC), summing to 6.3 min.", "BoltzTraP2, band interpolation and Boltzmann transport, 5 runs (12 atoms): from 3 s (4 bands, 45 irreducible k-points) to 16 s (5 bands, 1,596 irreducible k-points) on 4 vCPUs (AMD EPYC), summing to 29 s.", "Together these used 1.7 vCPU-hours."]}}